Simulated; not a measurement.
{"reaction": "MoOCl4 + SiH(OSiH3)3 → Mo(Si(OSiH3)3)(OH)Cl4", "site": "SiH(OSiH3)3 stands for a hydride. The surface is silica.", "what": "Addition across Mo=O.", "about": "In area-selective deposition, unwanted growth often starts at a few sites or flaws of the surface that should stay bare. This is one first reaction at such a site, of a precursor, a fragment of one, an inhibitor, a co-reactant or a by-product. The second reactant is a small molecule that stands for one site of a surface, and its other groups only cap the bonds that would go on into the solid. It's free in the gas, so it lacks the solid's stiffness, crowding and neighbouring sites, and a cap that bends round and binds can set a value or a trend. Each molecule is taken as a monomer, though some dimerise, as many of Al's do. The entropies and rates are those of two free molecules, so they don't give a chance of sticking to a surface. The reaction was listed by rule, so the same pair may react faster in another way, and its molecules may never have been made. A complex may be held by a cap, and needn't be the lowest. Formulas show which atoms were joined at the start, and no multiple bonds.", "method": {"program": "PySCF 2.15.1, in Gaussian basis sets with density fitting. Elements beyond Kr have scalar-relativistic core potentials, and lighter ones no relativity.", "search": "The learned potential OrbMol-v2 searched each molecule's shapes, conformers and spins. It sought the path from random guesses with the bonds half made, and by drawing the free molecules together, and followed each saddle down on both sides. Isomers of one complex are taken to interconvert freely.", "structures": "The lowest few forms of each molecule and the lowest path's saddles were relaxed in ωB97X-D3(BJ), in def2-TZVP with def2-SVP on C and H. So were that path's intermediates, and the reactants' complex and the deepest one where the potential binds them by over 34 kJ/mol, in one whole spin. That functional also gave the harmonic vibrations (by finite differences), the dipoles, the Mayer bond orders and the Hirshfeld charges, whose free atoms are spherical, spin-restricted Hartree–Fock ones."}, "no_result": "No minimum was found in which Mo(Si(OSiH3)3)(OH)Cl4 stays as it's written. In ωB97X-D3(BJ) its one start relaxed to a form in which a new Cl–Si bond has formed. So no path was sought.", "run_times": ["search over shapes, conformers and spins, with the learned potential OrbMol-v2, 3 runs (6 to 23 atoms): 31 to 73 s each on 4 vCPUs (AMD EPYC, Intel Xeon).", "ωB97X-D3(BJ) relaxations and vibrations, and single points in four functionals, in PySCF, 2 runs (6 to 17 atoms): 326 to 1,118 s each on 8 vCPUs (AMD EPYC).", "ωB97X-D3(BJ) relaxations and vibrations, and single points in four functionals, in PySCF (23 atoms): 2,552 s on 32 vCPUs (AMD EPYC)."]}